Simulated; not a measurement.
{"material": "Fm-3m SrS(100) on P2/c MgWO₄(010)", "family": "junctions of semiconductors and insulators", "design": {"substrate": "MgWO4", "film": "SrS", "fit": 1}, "method": "One abrupt interface between two stoichiometric slabs in vacuum, at 0 K, with the film strained to the substrate. Indices are on the axes of each space group's standard setting. Each crystal was relaxed beforehand in r²SCAN+rVV10 in VASP. The learned potential PET-MAD ranked its faces and endings, and with D3 chose the arrangement, and but for magnetic metals and some other magnets set the film's thinning and inner displacements and each slab's far face, which DFT holds as they are. r²SCAN+rVV10 in our DFT code (PAW, 480 eV, dipole correction) relaxed up to 6 Å on each side of the interface, and the same atoms of each slab alone, for up to three pairs of endings. The values are those of the pair with the highest work of separation less the cost of its two cuts, which is the potential's less what the bare slabs gain in DFT. Band edges are those of the unstrained bulk crystals in HSE06, plus any spin–orbit shift from r²SCAN in VASP, lined up by the atoms' potentials in each slab's middle, and followed to the interface along any field there.", "check_against_measurements": {"summary": "The valence offsets were compared with published measurements on 103 pairs, whatever face was measured, and the conduction offsets on 40, many of them derived from measured gaps. They were 0.91 and 0.93 eV off (root mean square). Half of the valence offsets were within 0.38 eV, but 19 missed by over 1 eV, and the worst by 3.9 eV. Sorted afterwards, those with a face that is said to be made neutral by a partly filled plane, or with a warning of a field, did no better than predicting no change, and those with a gap of over 6 eV were about 1.2 eV off. The work and the dipole are unchecked. About a fifth of the library was added after this comparison: most of its magnets, ordered alloys and semimetals, every crystal of over 24 atoms, and those with Pr, Nd or a noble gas.", "properties": {"valence offset": {"bar": "missed, with a mean error in a change of 0.92 eV, against a bar of 0.35 and 1.76 for predicting no change", "least_change_taken_as_resolved": "0.95 eV"}, "conduction offset": {"bar": "missed, with a mean error in a change of 0.70 eV, against a bar of 0.35 and 1.42 for predicting no change", "least_change_taken_as_resolved": "0.95 eV"}}}, "known_limit": "Our DFT code often warns that a k-mesh, which is shifted off Γ, lacks the crystal's symmetry. For 107 bulk crystals with that warning, the HSE06 gaps were within 0.1 eV of VASP's. Its effect on the slabs is untested.", "warnings": ["Nothing tests how far the two crystals would react in time, or whether this interface could be grown. Other faces, endings or oxygen contents can give very different values."], "substrate": {"formula": "MgWO4", "space_group": "P2/c", "lattice_lengths_A": [4.658, 5.651, 4.908], "face": "(010)", "cells_in_the_ending": 1, "outer_planes_before_relaxing": "MgO₂, W at 1.1 Å, O₂ at 1.5 Å, O₂ at 2.7 Å", "on_the_relaxed_bare_face": "each element's outermost atom lies at a depth of 0.0 Å for O, 0.5 Å for Mg and 1.1 Å for W", "hse06_gap_eV": 4.81, "r2scan_rvv10_gap_without_spin_orbit_coupling_eV": 3.78, "spin_orbit_coupling_included": true, "bare_ionisation_energy_eV": 7.97, "bare_electron_affinity_eV": 3.15}, "film": {"formula": "SrS", "space_group": "Fm-3m", "lattice_lengths_A": [6.025, 6.025, 6.025], "face": "(100)", "cells_in_the_ending": 1, "outer_planes_before_relaxing": "SrS, SrS at 3.0 Å", "on_the_relaxed_bare_face": "each element's outermost atom lies at a depth of 0.0 Å for S and 0.0 Å for Sr", "note": "The lattice lengths are the unstrained crystal's, and the bare levels the strained film's.", "hse06_gap_eV": 3.42, "r2scan_rvv10_gap_without_spin_orbit_coupling_eV": 2.86, "spin_orbit_coupling_included": true, "bare_ionisation_energy_eV": 5.15, "bare_electron_affinity_eV": 1.73}, "fit": "5 cells of SrS(100) on 4 of MgWO₄(010), with [031] along [100], in 91.4 Å² and 252 atoms; the film is strained by +3.1% and −2.2% in the plane and +0.1% along its normal", "values": {"valence_offset_eV": 2.66, "conduction_offset_eV": 1.27, "work_of_separation_J_per_m2": 0.46, "shortest_distance_across_A": 2.63, "interface_dipole_eV": -0.15, "alignment": "staggered (type II), with the lower conduction edge in MgWO₄ and the higher valence edge in SrS"}, "standard_errors": {}, "definitions": {"valence_offset_eV": "The film's valence edge less the substrate's.", "conduction_offset_eV": "The film's conduction edge less the substrate's.", "work_of_separation_J_per_m2": "The energy to part the interface into two relaxed slabs, with the film still strained.", "shortest_distance_across_A": "The shortest distance between an atom of the substrate and one of the film.", "interface_dipole_eV": "How far joining raises the film's levels against the substrate's, from where a common vacuum level puts them."}, "search": ["the learned potential PET-MAD, with D3's dispersion, relaxed 32 placings, and has a work of separation of 0.52 J/m² for this one", "MgWO₄ ends, before relaxing and in one cell of its face, in MgO₂, W at 1.1 Å, O₂ at 1.5 Å, O₂ at 2.7 Å", "SrS ends, before relaxing and in one cell of its face, in SrS, SrS at 3.0 Å"], "other_endings": [], "bonding": "shortest distance across 2.63 Å (Sr–O, the film's atom first); contacts within 1.17 times their covalent radii and 0.7 Å of both atoms' shortest: Sr–O 4.4 per nm² at 2.63–2.84 Å, S–Mg 2.2 per nm² at 2.70–2.71 Å, Sr–Mg 2.2 per nm² at 3.71 Å", "structure": {"cell_A": [[9.316, 0.0, 0.0], [0.075, 9.815, 0.0], [0.0, 0.0, 53.76]], "symbols": "O O Mg W O O O O W Mg O O O O Mg W O O O O W Mg O O O O Mg W O O O O W Mg O O O O Mg W O O O O W Mg O O O O Mg W O O O O W Mg O O O O Mg W O O O O W Mg O O O O Mg W O O O O W Mg O O O O Mg W O O O O W Mg O O O O Mg W O O O O W Mg O O O O Mg W O O O O W Mg O O O O Mg W O O O O W Mg O O O O Mg W O O O O W Mg O O O O Mg W O O O O W Mg O O O O Mg W O O O O W Mg O O O O Mg W O O O O W Mg O O O O Mg W O O O O W Mg O O Sr S Sr S Sr S Sr S Sr S Sr S Sr S Sr S Sr S Sr S Sr S Sr S Sr S Sr S Sr S Sr S Sr S Sr S Sr S Sr S Sr S Sr S Sr S Sr S Sr S Sr S Sr S Sr S Sr S Sr S", "substrate_atoms": 192, "positions_from_the_learned_potential_A": [[1.24, 4.58, 7.4], [3.47, 2.8, 7.41], [9.32, 1.23, 7.95], [2.35, 3.69, 8.47], [1.31, 2.19, 8.99], [3.35, 0.27, 8.99], [3.37, 2.74, 10.17], [1.34, 4.63, 10.17], [2.34, 1.23, 10.64], [4.69, 3.68, 11.43], [3.53, 0.48, 11.74], [1.15, 1.98, 11.74], [1.16, 4.43, 13.1], [3.55, 2.94, 13.1], [9.33, 1.23, 13.38], [2.36, 3.68, 14.21], [1.33, 2.14, 14.63], [3.35, 0.32, 14.63], [3.36, 2.77, 15.84], [1.35, 4.59, 15.84], [2.34, 1.23, 16.27], [4.69, 3.68, 17.1], [3.53, 0.48, 17.38], [1.14, 1.97, 17.38], [1.16, 4.43, 18.75], [3.55, 2.94, 18.75], [9.33, 1.23, 19.03], [2.36, 3.68, 19.86], [1.33, 2.14, 20.29], [3.35, 0.32, 20.29], [3.36, 2.77, 21.5], [1.35, 4.59, 21.5], [2.34, 1.23, 21.92], [4.69, 3.68, 22.76], [3.53, 0.48, 23.03], [1.14, 1.97, 23.03], [1.2, 4.47, 24.4], [3.56, 2.96, 24.42], [0.01, 1.23, 24.7], [2.42, 3.79, 25.5], [1.31, 2.31, 26.01], [3.37, 0.41, 25.96], [3.44, 2.82, 27.19], [1.43, 4.75, 27.12], [2.34, 1.37, 27.66], [4.63, 3.63, 28.54], [3.37, 0.43, 28.8], [1.23, 2.3, 28.69], [1.27, 9.49, 7.4], [3.5, 7.7, 7.41], [9.36, 6.14, 7.95], [2.39, 8.59, 8.47], [1.35, 7.1, 8.99], [3.39, 5.18, 8.99], [3.41, 7.65, 10.17], [1.37, 9.54, 10.17], [2.38, 6.14, 10.64], [4.72, 8.59, 11.43], [3.56, 5.38, 11.74], [1.18, 6.89, 11.74], [1.2, 9.33, 13.1], [3.59, 7.84, 13.1], [0.05, 6.13, 13.38], [2.39, 8.59, 14.21], [1.37, 7.04, 14.63], [3.38, 5.23, 14.63], [3.4, 7.68, 15.84], [1.39, 9.5, 15.84], [2.38, 6.13, 16.27], [4.72, 8.59, 17.1], [3.57, 5.39, 17.38], [1.18, 6.88, 17.38], [1.2, 9.33, 18.75], [3.59, 7.84, 18.75], [0.05, 6.13, 19.03], [2.39, 8.59, 19.86], [1.37, 7.04, 20.29], [3.38, 5.23, 20.29], [3.4, 7.68, 21.5], [1.39, 9.5, 21.5], [2.38, 6.13, 21.92], [4.72, 8.59, 22.76], [3.57, 5.39, 23.03], [1.18, 6.88, 23.03], [1.24, 9.38, 24.39], [3.6, 7.87, 24.42], [0.05, 6.13, 24.7], [2.46, 8.7, 25.5], [1.35, 7.22, 26.0], [3.42, 5.32, 25.95], [3.46, 7.8, 27.23], [1.4, 9.72, 27.09], [2.43, 6.28, 27.65], [4.81, 8.63, 28.54], [3.52, 5.45, 28.8], [1.19, 7.08, 28.63], [5.89, 4.58, 7.4], [8.13, 2.8, 7.41], [4.66, 1.23, 7.95], [7.01, 3.69, 8.47], [5.97, 2.19, 8.99], [8.01, 0.27, 8.99], [8.03, 2.74, 10.17], [6.0, 4.63, 10.17], [7.0, 1.23, 10.64], [9.34, 3.68, 11.43], [8.18, 0.48, 11.74], [5.8, 1.98, 11.74], [5.82, 4.43, 13.1], [8.21, 2.94, 13.1], [4.67, 1.23, 13.38], [7.02, 3.68, 14.21], [5.99, 2.14, 14.63], [8.0, 0.32, 14.63], [8.02, 2.77, 15.84], [6.01, 4.59, 15.84], [7.0, 1.23, 16.27], [9.34, 3.68, 17.1], [8.19, 0.48, 17.38], [5.8, 1.97, 17.38], [5.82, 4.43, 18.75], [8.21, 2.94, 18.75], [4.67, 1.23, 19.03], [7.02, 3.68, 19.86], [5.99, 2.14, 20.29], [8.0, 0.32, 20.29], [8.02, 2.77, 21.5], [6.01, 4.59, 21.5], [7.0, 1.23, 21.92], [9.34, 3.68, 22.76], [8.19, 0.48, 23.03], [5.8, 1.97, 23.03], [5.81, 4.4, 24.42], [8.18, 2.89, 24.39], [4.67, 1.23, 24.63], [6.95, 3.57, 25.5], [5.97, 2.04, 25.96], [8.03, 0.15, 26.0], [8.02, 2.56, 27.09], [5.96, 4.47, 27.23], [7.01, 1.08, 27.65], [9.34, 3.7, 27.78], [8.13, 0.15, 28.68], [5.99, 2.01, 28.8], [5.93, 9.49, 7.4], [8.16, 7.7, 7.41], [4.7, 6.14, 7.95], [7.04, 8.59, 8.47], [6.01, 7.1, 8.99], [8.05, 5.18, 8.99], [8.07, 7.65, 10.17], [6.03, 9.54, 10.17], [7.03, 6.14, 10.64], [9.38, 8.59, 11.43], [8.22, 5.38, 11.74], [5.84, 6.89, 11.74], [5.86, 9.33, 13.1], [8.25, 7.84, 13.1], [4.7, 6.13, 13.38], [7.05, 8.59, 14.21], [6.03, 7.04, 14.63], [8.04, 5.23, 14.63], [8.06, 7.68, 15.84], [6.05, 9.5, 15.84], [7.03, 6.13, 16.27], [9.38, 8.59, 17.1], [8.23, 5.39, 17.38], [5.84, 6.88, 17.38], [5.86, 9.33, 18.75], [8.25, 7.84, 18.75], [4.7, 6.13, 19.03], [7.05, 8.59, 19.86], [6.03, 7.04, 20.29], [8.04, 5.23, 20.29], [8.06, 7.68, 21.5], [6.05, 9.5, 21.5], [7.03, 6.13, 21.92], [9.38, 8.59, 22.76], [8.23, 5.39, 23.03], [5.84, 6.88, 23.03], [5.85, 9.3, 24.42], [8.22, 7.8, 24.4], [4.71, 6.13, 24.62], [7.0, 8.48, 25.5], [5.99, 6.95, 25.95], [8.05, 5.05, 25.99], [7.98, 7.52, 27.12], [5.99, 9.44, 27.18], [7.0, 5.99, 27.64], [0.09, 8.55, 27.78], [8.24, 5.17, 28.62], [5.9, 6.8, 28.8], [1.95, 7.11, 46.31], [4.74, 6.13, 46.36], [2.83, 0.24, 43.37], [1.95, 7.11, 43.36], [1.95, 7.11, 40.36], [2.83, 0.24, 40.36], [2.83, 0.24, 37.34], [1.95, 7.11, 37.34], [1.96, 7.12, 34.34], [2.85, 0.29, 34.35], [2.77, 0.27, 31.3], [1.97, 7.16, 31.5], [3.79, 3.18, 46.31], [6.57, 2.2, 46.36], [4.74, 6.13, 43.37], [3.79, 3.19, 43.36], [3.78, 3.19, 40.36], [4.74, 6.13, 40.36], [4.74, 6.13, 37.34], [3.78, 3.19, 37.34], [3.81, 3.21, 34.27], [4.73, 6.13, 34.34], [4.73, 6.13, 31.19], [3.85, 3.22, 31.11], [7.53, 5.15, 46.31], [1.0, 4.17, 46.36], [8.48, 8.1, 43.37], [7.53, 5.15, 43.36], [7.52, 5.15, 40.36], [8.48, 8.09, 40.36], [8.48, 8.09, 37.34], [7.52, 5.15, 37.34], [7.51, 5.13, 34.34], [8.45, 8.09, 34.35], [8.49, 8.06, 31.35], [7.5, 5.09, 31.5], [0.04, 1.22, 46.31], [2.83, 0.24, 46.36], [1.0, 4.17, 43.37], [0.04, 1.22, 43.36], [0.04, 1.22, 40.36], [0.99, 4.17, 40.36], [0.99, 4.17, 37.34], [0.04, 1.22, 37.34], [0.04, 1.22, 34.35], [1.02, 4.16, 34.35], [0.98, 4.19, 31.35], [0.04, 1.21, 31.49], [5.69, 9.07, 46.31], [8.48, 8.09, 46.36], [6.57, 2.21, 43.37], [5.69, 9.07, 43.36], [5.69, 9.08, 40.36], [6.57, 2.21, 40.36], [6.57, 2.21, 37.34], [5.69, 9.08, 37.34], [5.66, 9.05, 34.26], [6.54, 2.16, 34.35], [6.62, 2.16, 31.29], [5.61, 9.03, 31.11]], "relaxed_positions_A": [[1.24, 4.58, 7.4], [3.47, 2.8, 7.41], [9.32, 1.23, 7.95], [2.35, 3.69, 8.47], [1.31, 2.19, 8.99], [3.35, 0.27, 8.99], [3.37, 2.74, 10.17], [1.34, 4.63, 10.17], [2.34, 1.23, 10.64], [4.69, 3.68, 11.43], [3.53, 0.48, 11.74], [1.15, 1.98, 11.74], [1.16, 4.43, 13.1], [3.55, 2.94, 13.1], [9.33, 1.23, 13.38], [2.36, 3.68, 14.21], [1.33, 2.14, 14.63], [3.35, 0.32, 14.63], [3.36, 2.77, 15.84], [1.35, 4.59, 15.84], [2.34, 1.23, 16.27], [4.69, 3.68, 17.1], [3.53, 0.48, 17.38], [1.14, 1.97, 17.38], [1.16, 4.43, 18.75], [3.55, 2.94, 18.75], [9.33, 1.23, 19.03], [2.36, 3.68, 19.86], [1.33, 2.14, 20.29], [3.35, 0.32, 20.29], [3.36, 2.77, 21.5], [1.35, 4.59, 21.5], [2.34, 1.23, 21.92], [4.69, 3.68, 22.76], [3.53, 0.48, 23.03], [1.14, 1.97, 23.03], [1.19, 4.46, 24.4], [3.56, 2.96, 24.42], [0.01, 1.23, 24.73], [2.4, 3.76, 25.52], [1.33, 2.26, 25.98], [3.36, 0.39, 25.96], [3.43, 2.8, 27.19], [1.41, 4.71, 27.13], [2.35, 1.33, 27.65], [4.61, 3.64, 28.57], [3.37, 0.41, 28.81], [1.22, 2.22, 28.68], [1.27, 9.49, 7.4], [3.5, 7.7, 7.41], [9.36, 6.14, 7.95], [2.39, 8.59, 8.47], [1.35, 7.1, 8.99], [3.39, 5.18, 8.99], [3.41, 7.65, 10.17], [1.37, 9.54, 10.17], [2.38, 6.14, 10.64], [4.72, 8.59, 11.43], [3.56, 5.38, 11.74], [1.18, 6.89, 11.74], [1.2, 9.33, 13.1], [3.59, 7.84, 13.1], [0.05, 6.13, 13.38], [2.39, 8.59, 14.21], [1.37, 7.04, 14.63], [3.38, 5.23, 14.63], [3.4, 7.68, 15.84], [1.39, 9.5, 15.84], [2.38, 6.13, 16.27], [4.72, 8.59, 17.1], [3.57, 5.39, 17.38], [1.18, 6.88, 17.38], [1.2, 9.33, 18.75], [3.59, 7.84, 18.75], [0.05, 6.13, 19.03], [2.39, 8.59, 19.86], [1.37, 7.04, 20.29], [3.38, 5.23, 20.29], [3.4, 7.68, 21.5], [1.39, 9.5, 21.5], [2.38, 6.13, 21.92], [4.72, 8.59, 22.76], [3.57, 5.39, 23.03], [1.18, 6.88, 23.03], [1.23, 9.36, 24.4], [3.6, 7.87, 24.42], [0.05, 6.13, 24.73], [2.44, 8.66, 25.51], [1.37, 7.17, 25.97], [3.41, 5.29, 25.95], [3.46, 7.77, 27.22], [1.39, 9.66, 27.1], [2.42, 6.25, 27.65], [4.81, 8.63, 28.56], [3.51, 5.44, 28.8], [1.19, 7.06, 28.63], [5.89, 4.58, 7.4], [8.13, 2.8, 7.41], [4.66, 1.23, 7.95], [7.01, 3.69, 8.47], [5.97, 2.19, 8.99], [8.01, 0.27, 8.99], [8.03, 2.74, 10.17], [6.0, 4.63, 10.17], [7.0, 1.23, 10.64], [9.34, 3.68, 11.43], [8.18, 0.48, 11.74], [5.8, 1.98, 11.74], [5.82, 4.43, 13.1], [8.21, 2.94, 13.1], [4.67, 1.23, 13.38], [7.02, 3.68, 14.21], [5.99, 2.14, 14.63], [8.0, 0.32, 14.63], [8.02, 2.77, 15.84], [6.01, 4.59, 15.84], [7.0, 1.23, 16.27], [9.34, 3.68, 17.1], [8.19, 0.48, 17.38], [5.8, 1.97, 17.38], [5.82, 4.43, 18.75], [8.21, 2.94, 18.75], [4.67, 1.23, 19.03], [7.02, 3.68, 19.86], [5.99, 2.14, 20.29], [8.0, 0.32, 20.29], [8.02, 2.77, 21.5], [6.01, 4.59, 21.5], [7.0, 1.23, 21.92], [9.34, 3.68, 22.76], [8.19, 0.48, 23.03], [5.8, 1.97, 23.03], [5.81, 4.4, 24.42], [8.18, 2.9, 24.39], [4.67, 1.23, 24.67], [6.97, 3.6, 25.51], [5.98, 2.06, 25.96], [8.01, 0.19, 25.98], [8.03, 2.61, 27.1], [5.96, 4.5, 27.22], [6.99, 1.13, 27.65], [9.34, 3.68, 27.94], [8.12, 0.23, 28.68], [5.98, 2.04, 28.8], [5.93, 9.49, 7.4], [8.16, 7.7, 7.41], [4.7, 6.14, 7.95], [7.04, 8.59, 8.47], [6.01, 7.1, 8.99], [8.05, 5.18, 8.99], [8.07, 7.65, 10.17], [6.03, 9.54, 10.17], [7.03, 6.14, 10.64], [9.38, 8.59, 11.43], [8.22, 5.38, 11.74], [5.84, 6.89, 11.74], [5.86, 9.33, 13.1], [8.25, 7.84, 13.1], [4.7, 6.13, 13.38], [7.05, 8.59, 14.21], [6.03, 7.04, 14.63], [8.04, 5.23, 14.63], [8.06, 7.68, 15.84], [6.05, 9.5, 15.84], [7.03, 6.13, 16.27], [9.38, 8.59, 17.1], [8.23, 5.39, 17.38], [5.84, 6.88, 17.38], [5.86, 9.33, 18.75], [8.25, 7.84, 18.75], [4.7, 6.13, 19.03], [7.05, 8.59, 19.86], [6.03, 7.04, 20.29], [8.04, 5.23, 20.29], [8.06, 7.68, 21.5], [6.05, 9.5, 21.5], [7.03, 6.13, 21.92], [9.38, 8.59, 22.76], [8.23, 5.39, 23.03], [5.84, 6.88, 23.03], [5.85, 9.31, 24.42], [8.22, 7.81, 24.4], [4.71, 6.13, 24.66], [7.01, 8.51, 25.51], [6.0, 6.97, 25.95], [8.04, 5.1, 25.97], [8.0, 7.56, 27.13], [5.98, 9.47, 27.19], [7.0, 6.02, 27.64], [0.07, 8.58, 27.93], [8.23, 5.21, 28.62], [5.9, 6.82, 28.8], [1.94, 7.11, 46.37], [4.73, 6.13, 46.42], [2.82, 0.24, 43.43], [1.94, 7.11, 43.42], [1.94, 7.11, 40.42], [2.82, 0.24, 40.42], [2.82, 0.24, 37.4], [1.94, 7.11, 37.4], [1.95, 7.13, 34.42], [2.85, 0.29, 34.38], [2.77, 0.28, 31.37], [1.95, 7.17, 31.54], [3.78, 3.18, 46.37], [6.56, 2.2, 46.42], [4.73, 6.13, 43.43], [3.78, 3.18, 43.42], [3.77, 3.18, 40.42], [4.73, 6.13, 40.42], [4.73, 6.13, 37.4], [3.77, 3.18, 37.4], [3.8, 3.2, 34.36], [4.73, 6.13, 34.37], [4.73, 6.13, 31.27], [3.84, 3.23, 31.12], [7.52, 5.14, 46.37], [0.99, 4.16, 46.42], [8.47, 8.09, 43.43], [7.52, 5.15, 43.42], [7.51, 5.15, 40.42], [8.47, 8.09, 40.42], [8.47, 8.09, 37.4], [7.51, 5.15, 37.4], [7.5, 5.12, 34.42], [8.44, 8.09, 34.41], [8.46, 8.05, 31.48], [7.5, 5.09, 31.54], [0.04, 1.22, 46.37], [2.82, 0.24, 46.42], [0.99, 4.17, 43.43], [0.04, 1.22, 43.42], [0.03, 1.22, 40.42], [0.99, 4.17, 40.42], [0.99, 4.17, 37.4], [0.03, 1.22, 37.4], [0.03, 1.22, 34.42], [1.02, 4.17, 34.41], [0.99, 4.21, 31.48], [0.03, 1.22, 31.54], [5.69, 9.07, 46.37], [8.47, 8.09, 46.42], [6.56, 2.21, 43.43], [5.68, 9.07, 43.42], [5.68, 9.07, 40.42], [6.56, 2.2, 40.42], [6.56, 2.2, 37.4], [5.68, 9.07, 37.4], [5.65, 9.05, 34.35], [6.53, 2.16, 34.38], [6.61, 2.16, 31.36], [5.61, 9.03, 31.12]], "largest_force_eV_per_A": 0.074}, "run_times": ["structure search with the learned potential PET-MAD and D3 (252 atoms): 501 s on 16 vCPUs (Intel Xeon).", "r²SCAN+rVV10 potentials and edges of a bulk crystal in our DFT code, 2 runs (2 to 12 atoms): 4 to 5 s each on 16 vCPUs (AMD EPYC).", "HSE06 band edges of a bulk crystal in our DFT code, 2 runs (2 to 12 atoms): 4 to 13 s each on 16 vCPUs (AMD EPYC).", "r²SCAN+rVV10 relaxation of a slab in our DFT code, 3 runs (60 to 252 atoms): 55 to 1,315 s each on 16 vCPUs (AMD EPYC, Intel Xeon).", "r²SCAN+rVV10 single point of a slab in our DFT code, 3 runs (60 to 252 atoms): 25 to 329 s each on 16 vCPUs (AMD EPYC, Intel Xeon)."]}